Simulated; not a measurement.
{"formula": "Cs2TeAt6", "space_group": "Fm-3m", "property": "band gap", "method": {"name": "HSE06, without phonons or spin–orbit coupling, but for the values that name the coupling", "program": "dft", "known_error": "We have no test against measurement on compounds of Po or At, and in our tests on 56 of Tl, Pb or Bi, HSE06 without spin–orbit coupling missed the measured gap by 0.5 eV on average, and was usually too wide."}, "notes": ["The change that spin–orbit coupling makes to the gap is from HSE06 made self-consistent with it.", "The gap with the coupling is the one to compare with measurement.", "In our tests on 16 gaps under 4 eV, HSE06 with the coupling was 0.2 eV narrower than measured on average, and it can be 1 eV narrower in an ionic crystal.", "The remaining notes are on the crystal's structure and ground state.", "Nearly all the compounds of At from which the hull is built are copies of like elements' compounds, so a missing competing phase is likelier than usual.", "Spin–orbit coupling, left out unless a result names it, is strong in At. In our r²SCAN tests it raised four astatides' formation energies by 0.2 eV per At atom, lowered KAtF₄'s by as much, and narrowed the astatides' gaps by up to 0.9 eV.", "The ground state's two gaps alone don't show whether spin–orbit coupling has inverted the bands."], "caution": "Some of these results are doubtful; see the notes after them.", "values": {"band_gap_eV": 1.14, "gap_type": "indirect", "valence_top_at": "Γ", "conduction_bottom_at": "L", "least_direct_gap_eV": 1.49, "least_direct_gap_at": "L", "band_gap_with_spin_orbit_eV": 0.53, "least_direct_gap_with_spin_orbit_eV": 0.85}, "structure": {"cell": {"a": 11.951}, "sites": [["Cs", "8c", 0.25, 0.25, 0.25], ["Te", "4a", 0, 0, 0], ["At", "24e", 0.255, 0, 0]], "relaxed_in": "r²SCAN+rVV10", "starting_structure": "a guess, made by putting other elements into another crystal's structure, with its cell estimated from like compounds, by learned potentials and a fit to DFT's volumes"}, "ground_state": {"method": "r²SCAN+rVV10", "program": "dft", "energy_above_hull_meV_per_atom": 0, "band_gap_eV": 0.76, "band_gap_with_spin_orbit_eV": 0.27, "magnetic_order": "none"}, "notes_on_the_results": {"notes": ["In so narrow a gap the coupling may have inverted the bands, which this calculation doesn't check."]}, "run_times": {"this_property": ["HSE06 single point (9 atoms, 4×4×4 k-mesh): 49 s on 16 vCPUs (Intel Xeon).", "HSE06 single point with band energies (9 atoms, 3×3×3 k-mesh, bands at 3 k-points): 43 s on 16 vCPUs (Intel Xeon).", "HSE06+SOC single point with band energies, 2 runs (9 atoms, 3×3×3 k-mesh): 4.2 min (bands at 1 k-point) and 7.5 min (bands at 3 k-points) on 16 vCPUs (Intel Xeon).", "Together these used 3.5 vCPU-hours."]}}